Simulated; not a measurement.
{"formula": "K3RuO5", "space_group": "P3_121", "property": "orbital make-up of the electronic states", "method": {"name": "r²SCAN, with Löwdin's projections of the states", "program": "our DFT code", "known_error": "In our tests on 61 crystals, our DFT code and VASP agreed within 0.05 eV on a centre and 1 point on a share nine times in ten, but another choice of orbitals often changes a share by 10 to 60% of itself, and typically moves a centre by 0.1 eV, or by 0.3 for an early metal's d and 0.7 for a metal's p."}, "notes": ["Our DFT code projects the states on free atoms' orbitals, made orthogonal by Löwdin's method, and our own script averages over energy, so counts and shares are approximate.", "A shell's centre is the mean energy of the middle 80% of its filled states, over all its element's atoms, and its marks are the means around their 10% and 90% points. Its count includes its share of the bonds, so a formally empty shell has one too.", "What a shell has below the lowest energy that is counted, as in the 2s bands of N, O and F, is left out, so its count can be short.", "Energies are from the valence-band top, and states are counted down to −12 eV, or −17 for K 3p. A shell may have gaps between its marks, so its centre is a mean and needn't be a level. Weight in a distant band can pull a mark far out, and the centre too.", "The shares of the highest filled and the lowest empty state are means over any states that are degenerate with them. Those within 0.3 eV can differ, since a flatter band nearby can outweigh that state.", "The rest of the states lies in shells that aren't named, such as most elements' outer s, or in no orbital, as between the atoms. Most metals' empty p shells aren't projected on, so their neighbours' counts and shares take in part of that weight.", "The remaining notes are on the crystal's structure and ground state.", "r²SCAN can choose the wrong magnetic order, or give one to a crystal that really has none."], "caution": "The crystal's structure or ground state is in some doubt; see the notes after the results.", "values": {"filled_shells": {"K 3p": {"electrons_per_atom": 5.9, "centre_eV": -12.77, "lower_mark_eV": -13.1, "upper_mark_eV": -12.6}, "Ru 4d": {"electrons_per_atom": 5.2, "centre_eV": -6.02, "lower_mark_eV": -6.5, "upper_mark_eV": -3.1}, "O 2p": {"electrons_per_atom": 4.8, "centre_eV": -2.9, "lower_mark_eV": -6.1, "upper_mark_eV": -1.1}}, "shares_within_0.3_eV_of_the_valence_band_top_percent": {"O 2p": 58, "Ru 4d": 37, "the rest": 5}, "shares_within_0.3_eV_of_the_conduction_band_bottom_percent": {"O 2p": 55, "Ru 4d": 39, "the rest": 6}, "shares_of_the_highest_filled_state_percent": {"O 2p": 59, "Ru 4d": 37, "the rest": 4}, "shares_of_the_lowest_empty_state_percent": {"O 2p": 55, "Ru 4d": 39, "the rest": 6}, "other_spins_edge_below_the_valence_band_top_eV": 0.04, "other_spins_edge_above_the_conduction_band_bottom_eV": 0.0, "top_and_bottom_have_opposite_spins": true}, "structure": {"cell": {"a": 6.061, "c": 14.481}, "sites": [["K", "3a", 0.2798, 0, "1/3"], ["K", "6c", 0.0883, 0.3711, 0.9171], ["Ru", "3b", 0.3848, 0, "5/6"], ["O", "3b", 0.6745, 0, "5/6"], ["O", "6c", 0.1581, 0.8449, 0.9248], ["O", "6c", 0.2085, 0.6999, 0.7665]], "relaxed_in": "r²SCAN", "starting_structure": "a guess, made by putting other elements into another crystal's structure, and relaxing or resizing it with learned potentials"}, "ground_state": {"method": "r²SCAN", "program": "our DFT code", "energy_above_hull_meV_per_atom": 7, "magnetic_order": "ferrimagnetic", "kind_of_order_is_decided_in_this_method": false}, "notes_on_the_results": {"notes": ["The highest energy at which K 3p holds most of the states is −12.52 eV, and the next band begins 5.85 eV above that.", "The remaining notes are on the crystal's structure and ground state.", "The magnetic order is undecided, since the lowest states are too close to rank with confidence.", "Without a U, the gap in r²SCAN of a compound with moments on an open d shell can be several times too narrow.", "The ground state leaves out spin–orbit coupling, which is strong on Ru, and can change or remove the moments, and with them the order and any gap."]}, "run_times": {"this_property": ["Our DFT code, r²SCAN single point with density of states (27 atoms, 108 k-points, 484-point k-mesh for the density of states, spin-polarised): 3.5 min on 16 vCPUs (AMD EPYC)."]}}